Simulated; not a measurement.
{"property": "nucleation of a metal on a surface: a small cluster, flat against heaped", "metal": "Mo", "atoms": 3, "substrate": "monolayer h-BN", "series": ["Mo clusters on monolayer h-BN, by the number of atoms", "Clusters of 3 atoms on monolayer h-BN, by the metal", "Clusters of 3 Mo atoms, by the substrate"], "slab": "It's one free-standing layer. Its cell has 50 atoms.", "method": "Plane-wave PAW DFT, with a dipole correction, a 2×2 k-mesh and 0.03 eV of Gaussian smearing, from which the energies are extrapolated to none. r²SCAN+rVV10 (cutoff 510 eV) chose the structures. PBEsol (510 eV) and rev-vdW-DF2 (510 eV) relaxed those again wherever they give a value, with no wider search. Each of these has its own lattice constant. In the DFT code each final energy had a search for lower electronic states with collinear spins, which doesn't try every magnetic order. There is no spin–orbit, zero-point or thermal term, and no vibrations were calculated. The free atom is in each method's lowest state, which needn't be the real atom's.", "search": "The learned potentials PET-MAD-S v1.6.0 and PET-OMat-S v1.0.0 (with D3) and a third one relaxed 370 random, grown and altered starts, and any that split or came within 4.3 Å of its periodic image was dropped. r²SCAN+rVV10 at 450 eV on a 1×1 k-mesh shifted off Γ began to relax 16 of their low structures, and went on with 5, of which 3 had the full settings. A potential also chose some of the relaxations' steps, but every structure here ends on DFT's own forces (at most 0.06 eV/Å, or 0.08 in the other relaxed methods).", "definitions": "A cluster is heaped if an atom sits on top of others, or stands over 1.2 Å above one and clearly further from the slab, so an upright one counts. Any other is called flat, and can be tilted, puckered or even three-dimensional. Either may be a saddle. One under which a bond of the slab has parted counts apart, as reacted. Reactions, alloying and defects weren't searched for. But for their difference, the energies are of the lower of flat and heaped, and a positive binding is a gain.", "known_errors": "This method missed our own marks against measurements. In r²SCAN+rVV10, dimers' binding on metals had a median error of 47% (0.09 eV; always guessing the measured median gives 34%), too strong in 6 of 14, with the right sign in 10 of 11 changes over 0.1 eV. Lone atoms' binding, nearly all on metals, had a median error of 26% (0.53 eV; always guessing the measured median gives 15%), too strong in 21 of 26, with the right sign in 48 of 62 changes over 0.1 eV. Whether the flat cluster of six is the lower gave the observed wetting in 50 of 59 pairs, and wrongly said 'wets' in 9 and 'does not wet' in 0, while guessing that metals alone are wetted gets 50. No nitride, silica or passivated face was among these. A search of twice the effort from another seed, on 25 random pairs of this sort, ended over 0.1 eV lower for 8 of 129 structures and as much higher for 1 (by at most 1.2 eV, or 11% of that one's binding against free atoms). It found 6 forms that the first hadn't, and missed 3. With a denser mesh (and a metal one layer thicker) or a wider sheet, the binding per atom of 12 clusters of four against free atoms moved by at most 0.09 eV (2%). Heaped less flat moved by at most 0.11 eV (10% of its mean size), but for one case whose new search missed the lowest heap, by 2.0 eV.", "energies_eV": {"heaped less flat, for the whole cluster (positive if flat is lower)": {"r²SCAN+rVV10": 0.52, "PBEsol": 0.52, "rev-vdW-DF2": 0.34}, "binding per atom, against lone adatoms": {"r²SCAN+rVV10": 1.68, "PBEsol": 2.88, "rev-vdW-DF2": 2.56}, "binding of the last atom, against a lone adatom": {"r²SCAN+rVV10": 2.44, "PBEsol": 3.99, "rev-vdW-DF2": 3.28}, "energy per atom over the bulk metal": {"r²SCAN+rVV10": 4.06, "PBEsol": 4.08, "rev-vdW-DF2": 3.94}, "binding per atom, against free atoms": {"r²SCAN+rVV10": 1.92, "PBEsol": 3.04, "rev-vdW-DF2": 2.81}}, "agreement_on_the_sign": {"heaped less flat, for the whole cluster (positive if flat is lower)": "all 3 methods agree", "binding per atom, against lone adatoms": "all 3 methods agree"}, "structures_in_r²SCAN+rVV10": {"surface_cell_ang": [[12.5, 0.0], [6.25, 10.82]], "flat": {"shape": "planar", "raised_atoms": 0, "distances_between_neighbours_ang": [2.21, 2.22, 2.48], "each_atom's_nearest_in_the_slab_ang": ["N 2.27, B 2.51", "N 2.27, B 2.51", "N 2.35, B 2.64, B 2.64"], "heights_over_the_clean_slab's_highest_atom_but_H_ang": [2.44, 2.43, 2.56], "largest_move_of_a_slab_atom_but_H_ang": 0.38, "bader_charge_e": 0.63, "atoms'_Hirshfeld_moments_muB": [1.4, 1.4, -1.0], "moment_of_the_cell_muB": 2.0, "highest_filled_and_lowest_empty_level_on_the_mesh_from_the_vacuum_eV": [-4.19, -3.11], "binding_within_the_cluster_lifted_off_and_frozen_eV": 4.03, "binding_of_that_frozen_cluster_to_the_slab_eV": 1.74, "distance_to_its_periodic_image_ang": 10.0, "atoms_from_its_middle_ang": ["Mo 1.15 -0.77 -0.04", "Mo -0.09 1.38 -0.05", "Mo -1.06 -0.61 0.09"], "nearest_slab_atoms_ang": ["N -0.11 1.40 -2.31", "N 1.16 -0.80 -2.31", "N -1.37 -0.80 -2.23", "B 1.16 0.67 -2.10", "B -1.38 0.68 -2.20", "B -0.10 -1.54 -2.20", "B -0.11 2.84 -2.45", "B 2.41 -1.52 -2.45", "B -2.62 -1.52 -2.40", "N 2.41 1.39 -2.33"]}, "heaped": {"shape": "planar", "raised_atoms": 2, "distances_between_neighbours_ang": [2.06, 2.31, 2.48], "each_atom's_nearest_in_the_slab_ang": ["N 3.61", "B 4.34", "B 2.41, N 2.42, N 2.49, N 2.52, B 2.54, B 2.55"], "heights_over_the_clean_slab's_highest_atom_but_H_ang": [3.48, 4.28, 2.02], "largest_move_of_a_slab_atom_but_H_ang": 0.07, "bader_charge_e": 0.25, "atoms'_Hirshfeld_moments_muB": [1.1, -0.8, 1.4], "moment_of_the_cell_muB": 2.0, "highest_filled_and_lowest_empty_level_on_the_mesh_from_the_vacuum_eV": [-3.59, -2.49], "binding_within_the_cluster_lifted_off_and_frozen_eV": 4.08, "binding_of_that_frozen_cluster_to_the_slab_eV": 1.18, "distance_to_its_periodic_image_ang": 10.7, "atoms_from_its_middle_ang": ["Mo 1.02 -0.80 0.22", "Mo -0.61 0.18 1.02", "Mo -0.40 0.62 -1.24"], "nearest_slab_atoms_ang": ["B -0.39 -0.76 -3.22", "N -1.65 0.00 -3.22", "N 0.85 -0.01 -3.30", "N -0.41 2.15 -3.24", "B 0.87 1.44 -3.28", "B -1.68 1.45 -3.29"]}}, "lone_adatom": {"binding_against_the_free_atom_eV": {"r²SCAN+rVV10": 0.25, "PBEsol": 0.15, "rev-vdW-DF2": 0.26}, "in_r²SCAN+rVV10": {"each_atom's_nearest_in_the_slab_ang": ["N 3.07, B 3.21, B 3.45, B 3.50"], "heights_over_the_clean_slab's_highest_atom_but_H_ang": [3.02], "largest_move_of_a_slab_atom_but_H_ang": 0.02, "bader_charge_e": 0.06, "atoms'_Hirshfeld_moments_muB": [5.7], "moment_of_the_cell_muB": 6.0, "highest_filled_and_lowest_empty_level_on_the_mesh_from_the_vacuum_eV": [-4.48, -1.51]}}, "free_atom's_unpaired_electrons": {"r²SCAN+rVV10": 6.0, "PBEsol": 6.0, "rev-vdW-DF2": 6.0, "HSE06+D3(BJ)": 6.0}, "bulk_metal_cohesive_energy_eV": {"r²SCAN+rVV10": 5.99, "PBEsol": 7.12, "rev-vdW-DF2": 6.76}, "clean_slab_in_r²SCAN+rVV10": {"band_edges_from_the_vacuum_on_a_3x3_mesh_through_Gamma_eV": [-6.04, -0.84]}, "other_runs": "Those of the lone adatom, the clean slab and the other references are in this pair's record of two atoms, and each smaller cluster's in its own.", "run_times": ["relaxations with a learned potential, and not DFT, 4 runs (53 atoms): 2 to 23 s each on one shared H100.", "search for a cluster's structures on the learned potential PET-MAD-S v1.6.0 (53 atoms): 443 s on 8 vCPUs (AMD EPYC).", "search for a cluster's structures on the learned potential PET-OMat-S v1.0.0 (53 atoms): 242 s on 8 vCPUs (AMD EPYC).", "r²SCAN+rVV10 points of a first look at a cluster, in the DFT code, 10 runs (53 atoms): 82 to 423 s each on 8 vCPUs (AMD EPYC, Intel Xeon).", "r²SCAN+rVV10 points of a first look at a cluster (first steps chosen on PET-MAD-S v1.6.0, corrected to them), in the DFT code, 5 runs (53 atoms): 85 to 179 s each on 8 vCPUs (AMD EPYC).", "r²SCAN+rVV10 points of a first look at a cluster (first steps chosen on PET-OMat-S v1.0.0, corrected to them), in the DFT code (53 atoms): 126 s on 8 vCPUs (AMD EPYC).", "r²SCAN+rVV10 points that relax a cluster (first steps chosen on PET-OMat-S v1.0.0, corrected to them), in the DFT code (53 atoms): 136 s on 8 vCPUs (Intel Xeon).", "r²SCAN+rVV10 points that relax a cluster, in the DFT code, 2 runs (53 atoms): 139 to 196 s each on 8 vCPUs (Intel Xeon).", "r²SCAN+rVV10 points that relax a cluster (first steps chosen on PET-MAD-S v1.6.0, corrected to them), in the DFT code, 2 runs (53 atoms): 139 to 186 s each on 8 vCPUs (AMD EPYC).", "r²SCAN+rVV10 points that relax a cluster, with the search for lower states (first steps chosen on PET-MAD-S v1.6.0, corrected to them), in the DFT code, 2 runs (53 atoms): 245 to 606 s each on 16 vCPUs (Intel Xeon).", "r²SCAN+rVV10 points that relax a cluster, with the search for lower states, in the DFT code, 2 runs (53 atoms): 460 to 915 s each on 16 vCPUs (AMD EPYC, Intel Xeon).", "PBEsol points that relax a cluster, with the search for lower states (first steps chosen on PET-MAD-S v1.6.0, corrected to them), in the DFT code, 2 runs (53 atoms): 75 to 344 s each on 16 vCPUs (AMD EPYC, Intel Xeon).", "rev-vdW-DF2 points that relax a cluster, with the search for lower states (first steps chosen on PET-MAD-S v1.6.0, corrected to them), in the DFT code, 2 runs (53 atoms): 216 to 283 s each on 16 vCPUs (Intel Xeon).", "r²SCAN+rVV10 single points of a cluster lifted off its slab, with the search for lower states, in the DFT code, 2 runs (3 atoms): 180 to 228 s each on 8 vCPUs (AMD EPYC 9755)."]}